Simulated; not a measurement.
{"material": "A monolayer of GeS, of SnS's type, with 180° walls", "series": ["180° walls in a monolayer of GeS: the strain along x (with y held) changes", "180° walls in monolayers of SnS's type, with X and S: the element X changes", "180° walls in monolayers of SnS's type, with Ge and X: the element X changes", "180° walls in monolayers of SnS's type, with Ge and S above, X and S below: the element X changes", "180° walls in monolayers of SnS's type, with Ge and S above, Ge and X below: the element X changes"], "method": "Plane-wave PAW DFT in VASP, with static nuclei and no spin or spin–orbit coupling, for a free-standing layer. The layer's type of structure is assumed, and it may never have been made in that form. Stripes of the two polarities, with two uncharged walls along the first lattice vector, are relaxed in r²SCAN+rVV10, PBEsol and LDA, each on its own uniform layer's lattice, at 600 eV and 8×1 k-points in the wider cell. The starts aren't shaken, so a wall may be at a minimum or at the top of its barrier to motion, and no reconstruction was searched for. The FFT grids are set by hand, so that compared runs share them, and VASP warns wherever one is under its accurate size.", "definitions": "The layer has two puckered planes, in a rectangular cell of 4 atoms. Its polar shift is the metals' along x (armchair), against the chalcogens that they face across the layer. A wall's energy is half the stripes' over the uniform layer's in the same cell, per length, and is negative if stripes are preferred. It's a lone wall's only where the stripes reach nearly the whole uniform shift. Its width is twice the uniform shift over the steepest gradient between rows, and so can't be much under their spacing.", "known_errors": ["These walls weren't checked against measurements. Their energy follows the depth of the polar well, which differs widely between the methods."], "walls that start on a row with an upper metal, in a period of 6 cells": {"energy_of_a_wall_meV_per_A": {"r²SCAN+rVV10": 226.51, "PBEsol": 60.88, "LDA": 54.09}, "share_of_the_uniform_shift_that_the_stripes_reach": {"r²SCAN+rVV10": 1.07, "PBEsol": 0.89, "LDA": 0.81}, "r²SCAN+rVV10": {"distance_between_walls_A": 10.6, "polar_shift_of_each_row_A": [0.0, 0.61, 0.734, 0.684, 0.734, 0.61, 0.0, -0.61, -0.734, -0.684, -0.734, -0.61], "polar_shift_with_no_walls_A": 0.688}}, "walls that start on a row with an upper metal, in a period of 10 cells": {"energy_of_a_wall_meV_per_A": {"r²SCAN+rVV10": 224.38, "PBEsol": 62.67, "LDA": 57.02}, "width_A": {"r²SCAN+rVV10": 4.2, "PBEsol": 6.6, "LDA": 7.2}, "share_of_the_uniform_shift_that_the_stripes_reach": {"r²SCAN+rVV10": 1.08, "PBEsol": 0.99, "LDA": 0.98}, "r²SCAN+rVV10": {"distance_between_walls_A": 17.7, "polar_shift_of_each_row_A": [0.0, 0.614, 0.742, 0.685, 0.68, 0.686, 0.68, 0.685, 0.742, 0.614, 0.0, -0.614, -0.742, -0.685, -0.68, -0.686, -0.68, -0.685, -0.742, -0.614], "polar_shift_with_no_walls_A": 0.688}}, "walls that start between two rows, in a period of 6 cells": {"energy_of_a_wall_meV_per_A": {"r²SCAN+rVV10": 176.7, "PBEsol": 60.84, "LDA": 54.09}, "share_of_the_uniform_shift_that_the_stripes_reach": {"r²SCAN+rVV10": 1.04, "PBEsol": 0.87, "LDA": 0.79}, "r²SCAN+rVV10": {"distance_between_walls_A": 10.6, "polar_shift_of_each_row_A": [-0.672, 0.672, 0.571, 0.718, 0.718, 0.571, 0.672, -0.672, -0.571, -0.718, -0.718, -0.571], "polar_shift_with_no_walls_A": 0.688}}, "walls that start between two rows, in a period of 10 cells": {"energy_of_a_wall_meV_per_A": {"r²SCAN+rVV10": 175.36, "PBEsol": 62.64, "LDA": 57.01}, "width_A": {"r²SCAN+rVV10": 2.1, "PBEsol": 5.7, "LDA": 6.3}, "share_of_the_uniform_shift_that_the_stripes_reach": {"r²SCAN+rVV10": 1.04, "PBEsol": 0.98, "LDA": 0.98}, "r²SCAN+rVV10": {"distance_between_walls_A": 17.7, "polar_shift_of_each_row_A": [-0.658, 0.658, 0.58, 0.715, 0.688, 0.681, 0.681, 0.688, 0.715, 0.58, 0.658, -0.658, -0.58, -0.715, -0.688, -0.681, -0.681, -0.688, -0.715, -0.58], "polar_shift_with_no_walls_A": 0.688}}, "lower_wall_in_the_wider_stripes": {"r²SCAN+rVV10": "between two rows", "PBEsol": "too close to tell", "LDA": "too close to tell"}, "methods_agree_on_its_energy's_sign": "yes", "r²SCAN+rVV10_structure_of_the_wider_stripes_with_walls_between_two_rows": {"cell_A": [[4.596, 0.0, 0.0], [0.0, 35.3486, 0.0], [0.0, 0.0, 17.0]], "fractional_positions": {"Ge": "0.8628 0.9970 0.5863; 0.7281 0.0530 0.4137; 0.2214 0.1000 0.5713; 0.7381 0.1516 0.4204; 0.2377 0.2001 0.5752; 0.7364 0.2507 0.4229; 0.2364 0.2993 0.5771; 0.7377 0.3499 0.4248; 0.2381 0.3984 0.5796; 0.7214 0.4500 0.4287; 0.2281 0.4970 0.5863; 0.3628 0.5530 0.4137; 0.8695 0.6000 0.5713; 0.3528 0.6516 0.4204; 0.8532 0.7001 0.5752; 0.3546 0.7507 0.4229; 0.8546 0.7993 0.5771; 0.3532 0.8499 0.4248; 0.8528 0.8984 0.5796; 0.3695 0.9500 0.4287", "S": "0.5850 0.0522 0.5465; 0.0059 0.9978 0.4535; 0.5825 0.1502 0.5557; 0.0953 0.1017 0.4346; 0.5882 0.2499 0.5587; 0.0881 0.2011 0.4395; 0.5881 0.3489 0.5605; 0.0882 0.3001 0.4413; 0.5953 0.4483 0.5654; 0.0825 0.3998 0.4443; 0.5059 0.5522 0.5465; 0.0850 0.4978 0.4535; 0.5084 0.6502 0.5557; 0.9956 0.6017 0.4346; 0.5027 0.7499 0.5587; 0.0029 0.7011 0.4395; 0.5029 0.8489 0.5605; 0.0027 0.8001 0.4413; 0.4956 0.9483 0.5654; 0.0084 0.8998 0.4443"}}, "run_times": ["r²SCAN+rVV10 relaxation in VASP, 13 runs (4 to 40 atoms): 582 to 14,656 s each on 32 vCPUs (AMD EPYC, Intel Xeon).", "r²SCAN+rVV10 relaxation in VASP, 2 runs (4 atoms): 236 to 495 s each on 16 vCPUs (AMD EPYC).", "PBEsol relaxation in VASP, 2 runs (4 atoms): 180 to 556 s each on 8 vCPUs (AMD EPYC).", "PBEsol relaxation in VASP (4 atoms): 210 s on 16 vCPUs (AMD EPYC).", "PBEsol relaxation in VASP, 9 runs (24 to 40 atoms): 298 to 6,710 s each on 32 vCPUs (AMD EPYC, Intel Xeon).", "LDA relaxation in VASP, 2 runs (4 atoms): 130 to 351 s each on 8 vCPUs (AMD EPYC).", "LDA relaxation in VASP (4 atoms): 229 s on 16 vCPUs (AMD EPYC).", "LDA relaxation in VASP, 9 runs (24 to 40 atoms): 365 to 3,032 s each on 32 vCPUs (AMD EPYC, Intel Xeon)."]}